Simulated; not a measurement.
{"formula": "CaAg2Ga5", "space_group": "Immm", "property": "plasma frequency and Fermi velocity", "method": {"name": "r²SCAN", "program": "The DFT code and BoltzTraP2 26.3.1", "known_error": "In our tests on 28 metals, its plasma frequencies missed the measured ones by 13% in the median and were mostly too high, most of all in the magnets Fe and FeSn, at 1.7 and 2.6 times the measured."}, "notes": ["BoltzTraP2 interpolated the bands from 976 irreducible k-points. The sums over the Fermi surface are at 300 K, without spin–orbit coupling. The plasma frequency is Drude's, unscreened. All electrons are taken to have one mean free path λ, which isn't calculated. Correlations that make electrons heavier are left out."], "values": {"plasma_frequency_eV": 5.18, "rms_fermi_velocity_1e5_m_per_s": 8.96, "resistivity_times_mean_free_path_1e-16_ohm_m2": 17.1, "lowest_plasma_frequency_eV": 4.73, "highest_plasma_frequency_eV": 5.86, "resistivity_times_mean_free_path_along_best_axis_1e-16_ohm_m2": 13.7, "resistivity_times_mean_free_path_along_worst_axis_1e-16_ohm_m2": 20.0}, "structure": {"cell": {"a": 4.001, "b": 7.268, "c": 10.661}, "sites": [["Ca", "2a", 0, 0, 0], ["Ag", "4j", 0.5, 0, 0.2408], ["Ga", "2d", 0.5, 0, 0.5], ["Ga", "8l", 0, 0.187, 0.3716]], "relaxed_in": "r²SCAN", "starting_structure": "a guess, made by putting other elements into a known structure and scaling its cell"}, "ground_state": {"method": "r²SCAN", "program": "dft", "energy_above_hull_meV_per_atom": 90, "magnetic_order": "none"}, "notes_on_the_results": {"notes": ["The plasma frequency is 5.86 eV along a, 4.87 along b and 4.73 along c, with a root mean square of 5.18. On their own k-mesh, these sums have 0.25 states per eV and atom at the Fermi level.", "The resistivity times λ is 13.7 × 10⁻¹⁶ Ω m² along a, 19.0 along b and 20.0 along c, with a harmonic mean of 17.1.", "The remaining notes are on the crystal's structure and ground state.", "The crystal's relaxation began in space group C2/m with 8 atoms in the primitive cell, and ended within 0.03 Å of the higher symmetry of space group Immm."]}, "run_times": {"this_property": ["r²SCAN single point with band energies, 5 runs (8 atoms, 288 k-points): from 10 s (bands at 139 k-points) to 22 s (bands at 391 k-points) on 16 vCPUs (AMD EPYC), summing to 79 s.", "BoltzTraP2, band interpolation and Boltzmann transport, 3 runs (8 atoms, 4 bands): from 12 s (139 irreducible k-points) to 15 s (391 irreducible k-points) on 4 vCPUs (Intel Xeon), summing to 40 s.", "Together these used 24 vCPU-minutes."]}}